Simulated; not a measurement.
{"material": "I-42d CuInTe₂(001) on Pna2₁ ZnCl₂(010)", "family": "junctions of semiconductors and insulators", "design": {"substrate": "ZnCl2", "film": "CuInTe2", "fit": 1}, "method": "One abrupt interface between two stoichiometric slabs in vacuum, at 0 K, with the film strained to the substrate. Indices are on the axes of each space group's standard setting. Each crystal was relaxed beforehand in r²SCAN+rVV10 in VASP. The learned potential PET-MAD ranked its faces and endings, and with D3 chose the arrangement, and but for magnetic metals and some other magnets set the film's thinning and inner displacements and each slab's far face, which DFT holds as they are. r²SCAN+rVV10 in our DFT code (PAW, 480 eV, dipole correction) relaxed up to 6 Å on each side of the interface, and the same atoms of each slab alone, for up to three pairs of endings. The values are those of the pair with the highest work of separation less the cost of its two cuts, which is the potential's less what the bare slabs gain in DFT. Band edges are those of the unstrained bulk crystals in HSE06, plus any spin–orbit shift from r²SCAN in VASP, lined up by the atoms' potentials in each slab's middle, and followed to the interface along any field there.", "check_against_measurements": {"summary": "The valence offsets were compared with published measurements on 103 pairs, whatever face was measured, and the conduction offsets on 40, many of them derived from measured gaps. They were 0.91 and 0.93 eV off (root mean square). Half of the valence offsets were within 0.38 eV, but 19 missed by over 1 eV, and the worst by 3.9 eV. Sorted afterwards, those with a face that is said to be made neutral by a partly filled plane, or with a warning of a field, did no better than predicting no change, and those with a gap of over 6 eV were about 1.2 eV off. The work and the dipole are unchecked. About a fifth of the library was added after this comparison: most of its magnets, ordered alloys and semimetals, every crystal of over 24 atoms, and those with Pr, Nd or a noble gas.", "properties": {"valence offset": {"bar": "missed, with a mean error in a change of 0.92 eV, against a bar of 0.35 and 1.76 for predicting no change", "least_change_taken_as_resolved": "0.95 eV"}, "conduction offset": {"bar": "missed, with a mean error in a change of 0.70 eV, against a bar of 0.35 and 1.42 for predicting no change", "least_change_taken_as_resolved": "0.95 eV"}}}, "known_limit": "Our DFT code often warns that a k-mesh, which is shifted off Γ, lacks the crystal's symmetry. For 107 bulk crystals with that warning, the HSE06 gaps were within 0.1 eV of VASP's. Its effect on the slabs is untested.", "warnings": ["Nothing tests how far the two crystals would react in time, or whether this interface could be grown. Other faces, endings or oxygen contents can give very different values."], "caution": "Some of these results are doubtful; see the notes after them.", "substrate": {"formula": "ZnCl2", "space_group": "Pna2_1", "lattice_lengths_A": [6.367, 7.531, 6.056], "face": "(010)", "cells_in_the_ending": 1, "outer_planes_before_relaxing": "ZnCl₂, ZnCl₂ at 1.9 Å", "on_the_relaxed_bare_face": "each element's outermost atom lies at a depth of 0.0 Å for Cl and 0.8 Å for Zn", "hse06_gap_eV": 5.57, "r2scan_rvv10_gap_without_spin_orbit_coupling_eV": 4.61, "spin_orbit_coupling_included": true, "bare_ionisation_energy_eV": 9.07, "bare_electron_affinity_eV": 3.51}, "film": {"formula": "CuInTe2", "space_group": "I-42d", "lattice_lengths_A": [6.209, 6.209, 12.407], "face": "(001)", "cells_in_the_ending": 1, "outer_planes_before_relaxing": "Te, CuIn at 1.6 Å (the cut goes through a plane of Te₂, and leaves it partly filled, with Te)", "on_the_relaxed_bare_face": "each element's outermost atom lies at a depth of 0.0 Å for Te, 2.1 Å for Cu and 2.1 Å for In", "note": "The lattice lengths are the unstrained crystal's, and the bare levels the strained film's.", "hse06_gap_eV": 0.83, "r2scan_rvv10_gap_without_spin_orbit_coupling_eV": 0.46, "spin_orbit_coupling_included": true, "bare_ionisation_energy_eV": 5.66, "bare_electron_affinity_eV": 4.83}, "fit": "1 cell of CuInTe₂(001) on 1 of ZnCl₂(010), with [100] along [001], in 38.6 Å² and 62 atoms; the film is strained by +2.5% and −2.5% in the plane and +0.1% along its normal", "values": {"valence_offset_eV": 2.64, "conduction_offset_eV": -2.1, "work_of_separation_J_per_m2": 0.79, "shortest_distance_across_A": 2.56, "interface_dipole_eV": -0.78, "alignment": "straddling (type I), with the lower conduction edge in CuInTe₂ and the higher valence edge in CuInTe₂"}, "standard_errors": {}, "definitions": {"valence_offset_eV": "The film's valence edge less the substrate's.", "conduction_offset_eV": "The film's conduction edge less the substrate's.", "work_of_separation_J_per_m2": "The energy to part the interface into two relaxed slabs, with the film still strained.", "shortest_distance_across_A": "The shortest distance between an atom of the substrate and one of the film.", "interface_dipole_eV": "How far joining raises the film's levels against the substrate's, from where a common vacuum level puts them."}, "search": ["the learned potential PET-MAD, with D3's dispersion, relaxed 64 placings of 2 pairs of endings, and has a work of separation of 0.78 J/m² for this one", "ZnCl₂ ends, before relaxing and in one cell of its face, in ZnCl₂, ZnCl₂ at 1.9 Å", "CuInTe₂ ends, before relaxing and in one cell of its face, in Te, CuIn at 1.6 Å (the cut goes through a plane of Te₂, and leaves it partly filled, with Te)"], "other_endings": ["in the same DFT with ZnCl₂ ending in another arrangement of the same planes, which ranks 0.09 J/m² behind: valence offset +2.70 eV, conduction offset −2.03 eV, dipole −0.76 eV and work of separation 0.71 J/m², with a bare ionisation energy of 9.12 eV for ZnCl₂ and In–Cl nearest across (its joined cell's furthest atom, of Cl, moved 2.87 Å; less sure, for a rearranged joined cell)"], "bonding": "shortest distance across 2.56 Å (In–Cl, the film's atom first); contacts within 1.17 times their covalent radii and 0.7 Å of both atoms' shortest: In–Cl 2.6 per nm² at 2.56 Å, Te–Zn 2.6 per nm² at 2.58 Å", "structure": {"cell_A": [[6.056, 0.0, 0.0], [0.0, 6.367, 0.0], [0.0, 0.0, 57.6]], "symbols": "Cl Cl Zn Zn Cl Cl Cl Cl Zn Zn Cl Cl Cl Cl Zn Zn Cl Cl Cl Cl Zn Zn Cl Cl Cl Cl Zn Zn Cl Cl Te Cu In Te Te Cu In Te Te Cu In Te Te Cu In Te Te Cu In Te Te Cu In Te Te Cu In Te Te Cu In Te", "substrate_atoms": 30, "positions_from_the_learned_potential_A": [[3.92, 2.83, 6.67], [0.87, 0.46, 6.91], [2.95, 1.14, 7.44], [0.01, 5.84, 8.77], [3.79, 5.9, 8.77], [0.78, 3.71, 8.87], [0.76, 0.52, 10.66], [3.78, 2.72, 10.72], [0.0, 2.66, 10.72], [3.02, 3.72, 12.61], [0.74, 3.65, 12.62], [3.78, 5.86, 12.63], [3.78, 2.67, 14.48], [0.74, 0.46, 14.48], [3.02, 0.54, 14.5], [6.04, 5.83, 16.38], [3.77, 5.9, 16.39], [0.75, 3.69, 16.4], [0.75, 0.51, 18.24], [3.77, 2.72, 18.25], [6.04, 2.64, 18.26], [3.02, 3.68, 20.15], [0.75, 3.61, 20.18], [3.7, 5.85, 20.21], [3.89, 2.64, 21.99], [0.95, 0.64, 22.54], [3.19, 0.48, 22.17], [5.96, 0.55, 24.59], [4.14, 5.64, 23.84], [1.31, 5.67, 26.01], [1.46, 5.62, 50.93], [0.62, 0.38, 48.9], [2.64, 4.55, 48.81], [1.38, 2.4, 47.49], [4.84, 5.63, 47.45], [0.11, 4.03, 45.91], [3.15, 0.9, 45.89], [4.64, 2.67, 44.35], [1.62, 5.45, 44.35], [3.13, 4.07, 42.79], [0.1, 0.88, 42.79], [4.43, 5.66, 41.24], [1.83, 2.48, 41.24], [3.13, 0.88, 39.69], [0.1, 4.06, 39.69], [1.61, 5.86, 38.14], [4.65, 2.27, 38.14], [0.1, 0.88, 36.58], [3.13, 4.07, 36.58], [1.4, 2.47, 35.03], [4.86, 5.66, 35.03], [0.1, 4.06, 33.48], [3.13, 0.88, 33.48], [4.64, 2.67, 31.93], [1.62, 5.45, 31.93], [3.11, 4.05, 30.39], [0.1, 0.87, 30.37], [4.42, 5.63, 28.84], [1.84, 2.48, 28.82], [3.54, 1.17, 27.44], [6.04, 3.93, 27.29], [4.51, 2.47, 25.55]], "relaxed_positions_A": [[3.92, 2.83, 6.67], [0.87, 0.46, 6.91], [2.95, 1.14, 7.44], [0.01, 5.84, 8.77], [3.79, 5.9, 8.77], [0.78, 3.71, 8.87], [0.76, 0.52, 10.66], [3.78, 2.72, 10.72], [0.0, 2.66, 10.72], [3.02, 3.72, 12.61], [0.74, 3.65, 12.62], [3.78, 5.86, 12.63], [3.78, 2.67, 14.48], [0.74, 0.46, 14.48], [3.02, 0.54, 14.5], [6.04, 5.83, 16.38], [3.77, 5.9, 16.39], [0.75, 3.69, 16.4], [0.75, 0.51, 18.24], [3.77, 2.72, 18.25], [6.04, 2.64, 18.26], [3.02, 3.68, 20.16], [0.75, 3.63, 20.17], [3.7, 5.85, 20.19], [3.9, 2.62, 21.97], [0.94, 0.64, 22.53], [3.18, 0.47, 22.17], [5.96, 0.54, 24.58], [4.13, 5.63, 23.83], [1.31, 5.68, 25.99], [1.45, 5.61, 50.92], [0.61, 0.38, 48.88], [2.63, 4.55, 48.8], [1.37, 2.4, 47.48], [4.83, 5.63, 47.43], [0.1, 4.02, 45.9], [3.14, 0.89, 45.87], [4.62, 2.67, 44.33], [1.61, 5.45, 44.33], [3.12, 4.07, 42.78], [0.09, 0.88, 42.78], [4.42, 5.66, 41.23], [1.82, 2.48, 41.23], [3.12, 0.88, 39.67], [0.09, 4.06, 39.68], [1.6, 5.85, 38.12], [4.63, 2.27, 38.13], [0.09, 0.88, 36.57], [3.12, 4.07, 36.57], [1.39, 2.47, 35.02], [4.85, 5.66, 35.02], [0.09, 4.06, 33.47], [3.12, 0.88, 33.47], [4.62, 2.67, 31.92], [1.61, 5.45, 31.92], [3.11, 4.06, 30.38], [0.1, 0.87, 30.35], [4.41, 5.63, 28.82], [1.84, 2.48, 28.82], [3.54, 1.19, 27.46], [6.03, 3.92, 27.28], [4.52, 2.45, 25.54]], "largest_force_eV_per_A": 0.026}, "notes_on_the_results": {"warnings": ["CuInTe₂'s bare levels, and so the dipole, are those of its partly filled plane, and may be far from a real surface's. So may the line-up, where the crystals hardly bond.", "The joined cell has rearranged, moving an atom of Cl in ZnCl₂ by 2.9 Å, and another search could end elsewhere."]}, "run_times": ["structure search with the learned potential PET-MAD and D3 (62 atoms): 165 s on 16 vCPUs (AMD EPYC).", "r²SCAN+rVV10 potentials and edges of a bulk crystal in our DFT code, 2 runs (8 to 12 atoms): 7 s each on 16 vCPUs (AMD EPYC).", "HSE06 band edges of a bulk crystal in our DFT code, 2 runs (8 to 12 atoms): 11 to 14 s each on 16 vCPUs (AMD EPYC).", "r²SCAN+rVV10 relaxation of a slab in our DFT code, 5 runs (30 to 62 atoms): 28 to 284 s each on 16 vCPUs (Intel Xeon).", "r²SCAN+rVV10 single point of a slab in our DFT code, 5 runs (30 to 62 atoms): 20 to 172 s each on 16 vCPUs (Intel Xeon)."]}